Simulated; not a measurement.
{"property": "local vibrational modes of a defect", "host": "β-Si₃N₄", "formula": "Si3N4", "defect": "B on a site of Si paired with a vacancy of N", "symbol": "B_Si–v_N", "charge": "+2", "space_group_of_the_host": "P6_3/m", "series": ["Local modes of B on a site of Si paired with another defect, in β-Si₃N₄", "Local modes of B_Si–v_N in β-Si₃N₄, by charge", "Local modes of B_Si–v_N(+2) across hosts"], "method": "Every value is calculated by DFT, and not measured, in the plane-wave PAW program VASP 6.6.1, and is in the meta-GGA r²SCAN unless it's under another method's name. The cell has 84 sites, on the lattice of r²SCAN in our DFT code, with one mean-value k-point, a cutoff of 500 eV and the PAW files B_GW, N_GW_new and Si. Its charge has a uniform background, and its forces no correction for that. Each run began with a rough one in PBEsol, from neutral atoms, whose mismatch in charge can set off a BRMIX warning there. The form and spin that it starts from were the lowest at this charge in HSE06, in a search of many sites, shapes and spins in our DFT code, on an earlier build, in which this charge is stable for some Fermi levels. That leaves out states whose carrier spreads into the host's bands. Such a search misses a lower form in about 4% of cases. r²SCAN relaxed that start, and moved the light atom (B#1) by ±0.02 Å along three axes. The other force constants began as the perfect supercell's in r²SCAN, with guessed springs for new bonds. Those that a local mode needs were then calculated, by further moves along it, until at least 95% of it lay along calculated moves. That analysis is by our own code. To compare methods, the screened hybrid HSE06 and the GGAs PBEsol and RPBE were each set to relax the defect in that cell, and to move it there along the highest of those modes, up to three (only the highest of a degenerate set), allowing for a small change in their shape. All keep that one lattice. Each method's own would change its values. There is no dispersion term, spin–orbit coupling, temperature or zero-point expansion of the lattice.", "lab_check": "For modes of heavier atoms, r²SCAN passed a check against 45 measured lines in semiconductors, with none in an oxide. It found no mode for one. Its harmonic values of the rest were 2.0% off on average and 9% at worst, and its changes between defects in one host were 8% off, with the right sign in 269 of the 270 that were over 3%. HSE06 was about 2% off, and PBEsol and RPBE 3 to 4% too low. Over both H and heavier atoms, 45 isotope shifts were 4.6% off. Most of the measured lines were read in abstracts, reviews and tables, and no mode in a gap of the host's bands was among them.", "known_error": "In 95 defects in oxides, nitrides and other crystals with wide gaps, a cell of about twice this size changed local modes by 0.5% on average and 2.6% at most, but for one that relaxed otherwise. A 2×2×2 k-mesh changed those of about 120 defects by 0.2% on average and 3% at most. Harder PAW files at 950 eV changed 115 defects' modes by 0.5% on average and 7% at most. Moving every atom changed three defects' by at most 0.2%. A mode near a band's edge can count as local in one cell and not in another, and one can be missed if it's weakly localised, above all in a gap, or if it lies mostly on a displaced neighbour. Under 1,000 cm⁻¹ HSE06's values, which come from its forces, are now and then rough. ", "definitions": "A local mode here lies outside the perfect crystal's phonon bands (over 1% above their top, or in a gap and 2.5% clear of them), and has at least 30% of its kinetic energy on the light atoms and their neighbours. The defect's other atoms may have modes of their own, which are given apart, and only where they were calculated and lie over 2% above the bands. The point group is that of the atoms within about 3 Å of the defect, to 0.05 Å. Modes that it makes degenerate are given as one, at their mean, since the cell's shape and its k-points can split them, and can lower the point group too. Wavenumbers are harmonic unless they're called anharmonic, and are for each element's commonest isotope. Whether a mode shows in infrared absorption or Raman scattering isn't calculated. A light atom's force constants and own wavenumbers are with every other atom held, along its three principal axes, and aren't lines of a spectrum. Its quartiles are those of the wavenumbers among which its kinetic energy along that axis is shared once all atoms move. Inside the host's bands these are rough, since they rest mostly on the perfect crystal's force constants, and are no sharp lines. A small v is a vacancy.", "structure_in_r²SCAN": {"shape": "One B lies 0.65 Å from a 4-fold site of Si, with 3 N at 1.47 to 1.50 Å. A 3-fold site of N is empty, 2.37 Å from the B.", "point_group": "Cs", "atoms_Å": {"B#1": "0.000 0.000 0.000", "N#2": "1.468 -0.090 0.000", "N#3": "-0.736 0.032 -1.305", "N#4": "-0.732 0.027 1.309", "Si#5": "2.386 3.343 -0.006", "Si#6": "-1.764 3.797 0.004"}, "largest_force_left_eV/Å": 0.007}, "electrons_in_r²SCAN": {"net_spin_μB": 0, "least_gap_within_one_spin_at_the_k_point_eV": 3.84, "energies_of_other_net_spins_above_it_unrelaxed_eV": {"2 μB": 3.89}}, "top_of_the_host's_phonon_bands_in_r²SCAN": "1121 cm⁻¹, from the force constants of a perfect cell of 168 sites. Those lack the long-range field of the longest longitudinal optical waves, which may lie higher, or in a gap. Without that field a gap among the optical bands can also close, and a mode in it then isn't listed.", "local_modes": [{"r²SCAN_wavenumber_cm⁻¹": 1172, "degeneracy": 1, "lies": "5% above the host's phonon bands, but so near them that the longest longitudinal optical waves, which the cell lacks, may reach it", "motion": "It mainly stretches N#2–B#1.", "shares_of_its_kinetic_energy": {"B#1": 0.47, "N#2": 0.23, "N#4": 0.03, "N#3": 0.03}, "moves_for_a_longest_of_1": {"B#1": "-1.00 0.00 0.01", "N#2": "0.62 -0.09 -0.01", "N#3": "0.21 0.05 0.03", "N#4": "0.22 0.06 -0.05", "Si#6": "-0.02 -0.04 -0.04"}, "changes_of_bonds_with_those_moves": {"B#1–N#2": 1.62, "B#1–N#3": -0.61, "B#1–N#4": -0.65}, "direction_of_B#1's_move": "89° from the c axis", "isotopes_in_r²SCAN": [{"change": "¹⁰B in place of ¹¹B at B#1", "wavenumber_cm⁻¹": 1201, "shift_cm⁻¹": 28.7}, {"change": "¹⁵N in place of ¹⁴N at N#2", "wavenumber_cm⁻¹": 1164, "shift_cm⁻¹": -8.5}], "by_method_cm⁻¹": {"r²SCAN": 1172, "HSE06": 1190, "PBEsol": 1178, "RPBE": 1178}, "methods'_range_as_%_of_their_mean": 1.5}], "light_atoms_in_r²SCAN": [{"atom": "B#1", "neighbours_Å": {"N#2": 1.47, "N#3": 1.498, "N#4": 1.5}, "principal_axes": [{"axis": "1.00 0.01 0.02", "force_constant_eV/Å²": 38.0, "own_wavenumber_cm⁻¹": 969, "quartiles_cm⁻¹": [740, 1070, 1170]}, {"axis": "-0.02 0.00 1.00", "force_constant_eV/Å²": 34.5, "own_wavenumber_cm⁻¹": 923, "quartiles_cm⁻¹": [730, 970, 1130]}, {"axis": "0.01 -1.00 0.00", "force_constant_eV/Å²": 15.0, "own_wavenumber_cm⁻¹": 608, "quartiles_cm⁻¹": [480, 660, 670]}]}], "bonds_by_method_Å": {"mean from B#1 to N#2, N#3 and N#4": {"r²SCAN": 1.489, "HSE06": 1.487, "PBEsol": 1.485, "RPBE": 1.486}}, "host_crystal": {"primitive_cell_Å": ["0.0000 0.0000 -2.9061", "3.8027 -6.5865 0.0000", "-7.6055 0.0000 0.0000"], "supercell_matrices": {"84 sites": [[2, 1, 0], [2, -1, -1], [-2, 0, -1]]}}, "run_times": ["r²SCAN relaxation, force constants and local modes, in VASP, in the small cell (83 atoms): 1,336 s on 16 vCPUs (AMD EPYC).", "HSE06 relaxation and displacements, in VASP, in the small cell (83 atoms): 808 s on 16 vCPUs (AMD EPYC).", "PBEsol relaxation and displacements, in VASP, in the small cell (83 atoms): 260 s on 16 vCPUs (AMD EPYC).", "RPBE relaxation and displacements, in VASP, in the small cell (83 atoms): 363 s on 16 vCPUs (AMD EPYC).", "r²SCAN single point at another spin, in VASP, in the small cell (83 atoms): 115 s on 16 vCPUs (AMD EPYC)."]}